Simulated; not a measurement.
{"property": "local vibrational modes of a defect", "host": "hexagonal La₂O₃", "formula": "La2O3", "defect": "N on a site of O paired with Sr on a site of La", "symbol": "N_O–Sr_La", "charge": "+3", "space_group_of_the_host": "P-3m1", "series": ["Local modes of N on a site of O paired with another defect, in hexagonal La₂O₃", "Local modes of N_O–Sr_La in hexagonal La₂O₃, by charge", "Local modes of N_O–Sr_La(+3) across hosts"], "method": "Every value is calculated by DFT, and not measured, in the plane-wave PAW program VASP 6.6.1, and is in the meta-GGA r²SCAN unless it's under another method's name. The cell has 70 sites, on the lattice of r²SCAN in our DFT code, with one mean-value k-point, a cutoff of 500 eV and the PAW files La_GW, N_GW_new, O_GW_new and Sr_sv_GW. Its charge has a uniform background, and its forces no correction for that. Each run began with a rough one in PBEsol, from neutral atoms, whose mismatch in charge can set off a BRMIX warning there. The form and spin that it starts from were the lowest at this charge in HSE06, in a search of many sites, shapes and spins in our DFT code, on an earlier build, in which this charge is stable for some Fermi levels. That leaves out states whose carrier spreads into the host's bands. Such a search misses a lower form in about 4% of cases. r²SCAN relaxed that start, and moved the light atom (N#1) by ±0.02 Å along three axes. The other force constants began as the perfect supercell's in r²SCAN, with guessed springs for new bonds. Those that a local mode needs were then calculated, by further moves along it, until at least 95% of it lay along calculated moves. That analysis is by our own code. To compare methods, the screened hybrid HSE06 and the GGAs PBEsol and RPBE were each set to relax the defect in that cell, and to move it there along the highest of those modes, up to three (only the highest of a degenerate set), allowing for a small change in their shape. All keep that one lattice. Each method's own would change its values. There is no dispersion term, spin–orbit coupling, temperature or zero-point expansion of the lattice.", "lab_check": "For modes of heavier atoms, r²SCAN passed a check against 45 measured lines in semiconductors, with none in an oxide. It found no mode for one. Its harmonic values of the rest were 2.0% off on average and 9% at worst, and its changes between defects in one host were 8% off, with the right sign in 269 of the 270 that were over 3%. HSE06 was about 2% off, and PBEsol and RPBE 3 to 4% too low. Over both H and heavier atoms, 45 isotope shifts were 4.6% off. Most of the measured lines were read in abstracts, reviews and tables, and no mode in a gap of the host's bands was among them.", "known_error": "In 95 defects in oxides, nitrides and other crystals with wide gaps, a cell of about twice this size changed local modes by 0.5% on average and 2.6% at most, but for one that relaxed otherwise. A 2×2×2 k-mesh changed those of about 120 defects by 0.2% on average and 3% at most. Harder PAW files at 950 eV changed 115 defects' modes by 0.5% on average and 7% at most. Moving every atom changed three defects' by at most 0.2%. A mode near a band's edge can count as local in one cell and not in another, and one can be missed if it's weakly localised, above all in a gap, or if it lies mostly on a displaced neighbour. Under 1,000 cm⁻¹ HSE06's values, which come from its forces, are now and then rough. ", "definitions": "A local mode here lies outside the perfect crystal's phonon bands (over 1% above their top, or in a gap and 2.5% clear of them), and has at least 30% of its kinetic energy on the light atoms and their neighbours. The defect's other atoms may have modes of their own, which are given apart, and only where they were calculated and lie over 2% above the bands. The point group is that of the atoms within about 3 Å of the defect, to 0.05 Å. Modes that it makes degenerate are given as one, at their mean, since the cell's shape and its k-points can split them, and can lower the point group too. Wavenumbers are harmonic unless they're called anharmonic, and are for each element's commonest isotope. Whether a mode shows in infrared absorption or Raman scattering isn't calculated. A light atom's force constants and own wavenumbers are with every other atom held, along its three principal axes, and aren't lines of a spectrum. Its quartiles are those of the wavenumbers among which its kinetic energy along that axis is shared once all atoms move. Inside the host's bands these are rough, since they rest mostly on the perfect crystal's force constants, and are no sharp lines. A small v is a vacancy.", "structure_in_r²SCAN": {"shape": "One O lies between the sites, with 1 N at 1.36 Å, 2 O at 2.28 to 2.85 Å, 1 Sr at 2.44 Å and 2 La at 2.54 to 2.78 Å. One N lies 0.95 Å from a 4-fold site of O, with 2 O at 1.36 to 1.37 Å, 1 Sr at 2.66 Å and 3 La at 2.66 to 3.26 Å. One Sr lies 0.73 Å from a 7-fold site of La, with 7 O at 2.44 to 2.85 Å and 1 N at 2.66 Å. A 4-fold site of O is empty, 1.03 Å from the O, 2.38 Å from the N and 2.76 Å from the Sr. Of the host's other atoms, these have drawn apart: O–La from 2.37 to 3.08 Å.", "point_group": "C1, but within 0.15 Å of Cs", "atoms_Å": {"N#1": "0.000 0.000 0.000", "O#2": "0.855 0.804 0.680", "O#3": "-0.351 -1.124 0.706", "Sr#4": "-0.758 0.510 2.493", "La#5": "-0.541 -2.002 -1.671", "La#6": "1.513 1.575 -1.646", "La#7": "-2.544 1.569 -1.307"}, "largest_force_left_eV/Å": 0.007}, "electrons_in_r²SCAN": {"net_spin_μB": 1, "moments_in_the_atoms'_spheres_μB": {"N#1": 0.46, "O#2": 0.17, "O#3": 0.15}, "least_gap_within_one_spin_at_the_k_point_eV": 2.85, "energies_of_other_net_spins_above_it_unrelaxed_eV": {"3 μB": 4.37}}, "top_of_the_host's_phonon_bands_in_r²SCAN": "552 cm⁻¹, from the force constants of a perfect cell of 120 sites. Those lack the long-range field of the longest longitudinal optical waves, which may lie higher, or in a gap. Without that field a gap among the optical bands can also close, and a mode in it then isn't listed.", "local_modes": [{"r²SCAN_wavenumber_cm⁻¹": 1084, "degeneracy": 1, "lies": "96% above the host's phonon bands", "shares_of_its_kinetic_energy": {"N#1": 0.58, "O#2": 0.26, "O#3": 0.15}, "moves_for_a_longest_of_1": {"N#1": "-0.38 0.05 -0.92", "O#2": "0.39 0.26 0.42", "O#3": "-0.03 -0.33 0.35"}, "changes_of_bonds_with_those_moves": {"N#1–O#2": 1.28, "N#1–O#3": 0.88, "N#1–Sr#4": 0.76, "N#1–La#5": -0.63, "N#1–La#6": -0.38, "N#1–La#7": -0.69}, "direction_of_N#1's_move": "22° from the c axis", "isotopes_in_r²SCAN": [{"change": "¹⁵N in place of ¹⁴N at N#1", "wavenumber_cm⁻¹": 1063, "shift_cm⁻¹": -21.1}], "by_method_cm⁻¹": {"r²SCAN": 1084, "HSE06": 1154, "PBEsol": 1069, "RPBE": 1043}, "methods'_range_as_%_of_their_mean": 10.2}, {"r²SCAN_wavenumber_cm⁻¹": 888, "degeneracy": 1, "lies": "61% above the host's phonon bands", "motion": "N#1 moves to and fro between O#2 and O#3, lengthening one distance as it shortens the other: an asymmetric stretch.", "shares_of_its_kinetic_energy": {"N#1": 0.63, "O#3": 0.22, "O#2": 0.14}, "moves_for_a_longest_of_1": {"N#1": "0.48 0.87 -0.15", "O#2": "-0.28 -0.27 -0.20", "O#3": "-0.11 -0.44 0.33"}, "changes_of_bonds_with_those_moves": {"N#1–O#2": -1.17, "N#1–O#3": 1.46, "N#1–Sr#4": 0.11, "N#1–La#5": 0.67, "N#1–La#6": -0.86, "N#1–La#7": -0.1}, "direction_of_N#1's_move": "82° from the c axis", "isotopes_in_r²SCAN": [{"change": "¹⁵N in place of ¹⁴N at N#1", "wavenumber_cm⁻¹": 870, "shift_cm⁻¹": -18.7}], "by_method_cm⁻¹": {"r²SCAN": 888, "HSE06": 1004, "PBEsol": 911, "RPBE": 856}, "methods'_range_as_%_of_their_mean": 16.2}, {"r²SCAN_wavenumber_cm⁻¹": 649, "degeneracy": 1, "lies": "18% above the host's phonon bands", "motion": "It's mostly a motion of other atoms, with under a tenth of its kinetic energy on N#1.", "shares_of_its_kinetic_energy": {"O#2": 0.45, "O#3": 0.45, "N#1": 0.09}, "moves_for_a_longest_of_1": {"N#1": "0.13 -0.03 0.46", "O#2": "0.50 0.78 -0.38", "O#3": "-0.50 -0.80 -0.31"}, "changes_of_bonds_with_those_moves": {"N#1–O#2": 0.29, "N#1–O#3": 0.4, "N#1–Sr#4": -0.36, "N#1–La#5": 0.29, "N#1–La#6": 0.21, "N#1–La#7": 0.29}, "isotopes_in_r²SCAN": [{"change": "¹⁵N in place of ¹⁴N at N#1", "wavenumber_cm⁻¹": 647, "shift_cm⁻¹": -2.0}], "by_method_cm⁻¹": {"r²SCAN": 649, "HSE06": 676, "PBEsol": 638, "RPBE": 630}, "methods'_range_as_%_of_their_mean": 7.2}], "light_atoms_in_r²SCAN": [{"atom": "N#1", "neighbours_Å": {"O#2": 1.357, "O#3": 1.373, "Sr#4": 2.655, "La#5": 2.663, "La#6": 2.735, "La#7": 3.262}, "principal_axes": [{"axis": "0.35 -0.05 0.94", "force_constant_eV/Å²": 38.4, "own_wavenumber_cm⁻¹": 863, "quartiles_cm⁻¹": [350, 1080, 1080]}, {"axis": "0.48 0.86 -0.13", "force_constant_eV/Å²": 26.2, "own_wavenumber_cm⁻¹": 713, "quartiles_cm⁻¹": [160, 890, 890]}, {"axis": "0.80 -0.50 -0.33", "force_constant_eV/Å²": 2.79, "own_wavenumber_cm⁻¹": 233, "quartiles_cm⁻¹": [160, 230, 270]}]}], "bonds_by_method_Å": {"mean from N#1 to O#2 and O#3": {"r²SCAN": 1.365, "HSE06": 1.346, "PBEsol": 1.362, "RPBE": 1.378}}, "host_crystal": {"primitive_cell_Å": ["3.9352 0.0000 0.0000", "-1.9676 3.4080 0.0000", "0.0000 0.0000 6.1270"], "supercell_matrices": {"70 sites": [[2, -1, 0], [-1, -3, -1], [1, 3, -1]]}}, "run_times": ["r²SCAN relaxation, force constants and local modes, in VASP, in the small cell (70 atoms): 6,736 s on 16 vCPUs (AMD EPYC).", "HSE06 relaxation and displacements, in VASP, in the small cell (70 atoms): 16,815 s on 32 vCPUs (Intel Xeon).", "PBEsol relaxation and displacements, in VASP, in the small cell (70 atoms): 5,140 s on 16 vCPUs (AMD EPYC).", "RPBE relaxation and displacements, in VASP, in the small cell (70 atoms): 4,685 s on 16 vCPUs (AMD EPYC).", "r²SCAN single point at another spin, in VASP, in the small cell (70 atoms): 496 s on 16 vCPUs (Intel Xeon)."]}